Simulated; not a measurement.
{"series": "Pairs of P on a site of Ge with a defect on a site of Si in SiGe ordered as zinc blende, at the charge +1", "what_changes": "the partner", "about": "These values are gathered from the members' own records, and the series may have further members that aren't given here. A pair of members is compared in the methods that have both. The methods disagree on it if two put it in opposite orders, each by more than any stated margin, and it's otherwise too close to tell if one is within that margin. Signs are counted likewise. A percentage is null where the mean size is within the margin. Agreement between methods doesn't show that they're right.", "quantities": [{"quantity": "the relaxation volume with the Fermi level tied to the conduction band's edge, in Å³", "methods_and_checks": ["Plane-wave PAW DFT, from supercells' stresses, with each method on its own lattice. Against measurements, and as a share of their mean size, HSE06 missed the volumes of 12 dopants in Si, Ge, GaAs and diamond by 20% on average, the pressure shifts of 16 levels in Si, Ge, GaAs and InP by 19%, and the traceless dipoles of 6 defects in Si and diamond by 26%, with every clear sign right. Most of those levels' shifts are largely the band's own. No other host was checked, and so no oxide or nitride."], "members": [{"member": "P on a site of Si", "HSE06": -6.1, "DD-r²SCAN": -5.4, "r²SCAN": -5.4}, {"member": "Sb on a site of Si", "HSE06": 7.0, "DD-r²SCAN": 7.7, "r²SCAN": 7.7}, {"member": "a vacancy of Si", "HSE06": -16.5, "DD-r²SCAN": -16.0, "r²SCAN": -16.4}], "agreement": {"margin": 0.7, "all methods": {"on_each_member's_sign": {"agree": 3, "disagree": 0}, "on_each_pair's_order": {"agree": 3, "disagree": 0}}, "DD-r²SCAN against HSE06": {"on_each_member's_sign": {"agree": 3, "disagree": 0}, "on_each_pair's_order": {"agree": 3, "disagree": 0}, "mean_difference": 0.633, "mean_absolute_difference_as_percent_of_the_mean_size": 6.4, "mean_absolute_difference_in_changes_between_members_as_percent_of_their_mean_size": 0.9}, "r²SCAN against HSE06": {"on_each_member's_sign": {"agree": 3, "disagree": 0}, "on_each_pair's_order": {"agree": 3, "disagree": 0}, "mean_difference": 0.5, "mean_absolute_difference_as_percent_of_the_mean_size": 5.1, "mean_absolute_difference_in_changes_between_members_as_percent_of_their_mean_size": 2.6}}}]}